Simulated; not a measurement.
{"formula": "Fr2NaHgF6", "space_group": "Fm-3m", "property": "Bader charges", "method": {"name": "r²SCAN, with Bader's analysis of the density", "program": "our DFT code", "known_error": "In our tests on over 100 crystals, our DFT code's and VASP's mean charges of an element differed by 0.01 e in the median, and by about 0.3 e at most, in perchlorates, where our DFT code's match a calculation with all the electrons."}, "notes": ["A Bader charge is not an oxidation state: in a salt it's usually smaller, and in an alloy it also counts how the atoms share the space.", "Our own script averages the atoms' charges, and gives any maximum of the density on a bond between two like atoms of a non-metal or metalloid to those atoms.", "Electrons between the atoms, as in an electride, count as an atom's unless the density has a maximum there.", "The values leave out spin–orbit coupling.", "The remaining notes are on the crystal's structure and ground state.", "Nearly all the compounds of Fr from which the hull is built are copies of like elements' compounds, so a missing competing phase is likelier than usual.", "Without a U, r²SCAN can turn an insulating oxide or halide with moments into a metal.", "r²SCAN can give a metal moments that are too large, or that the real one lacks, and can choose the wrong order."], "caution": "The crystal's structure or ground state is in some doubt; see the notes after the results.", "structure": {"cell": {"a": 9.083}, "sites": [["Fr", "8c", 0.25, 0.25, 0.25], ["Na", "4a", 0, 0, 0], ["Hg", "4b", 0.5, 0.5, 0.5], ["F", "24e", 0.2578, 0, 0]], "relaxed_in": "r²SCAN", "starting_structure": "a guess, made by putting other elements into another crystal's structure, with its cell estimated from like compounds, by learned potentials and a fit to DFT's volumes"}, "values": {"mean_charges_e": {"Fr": 0.94, "Na": 0.91, "Hg": 1.52, "F": -0.72}, "mean_basin_volumes_Å3": {"Fr": 35.4, "Na": 8.4, "Hg": 15.5, "F": 15.4}}, "ground_state": {"method": "r²SCAN", "program": "our DFT code", "energy_above_hull_meV_per_atom": 0, "magnetic_order": "ferromagnetic"}, "notes_on_the_results": {"notes": ["The remaining notes are on the crystal's structure and ground state.", "The Hg ions lie on a symmetry axis and, by a rough count from the net moment, may have their d level partly filled. Uniform strains that split it led to no clearly lower state, but no run started from a Jahn–Teller distortion that alternates from ion to ion. So r²SCAN could have missed a gap that needs such a distortion, or an order of the orbitals or charges."]}, "run_times": {"this_property": ["Our DFT code, r²SCAN single point with Bader charges (10 atoms, 8×8×8 k-mesh, spin-polarised): 48 s on 4 vCPUs (Intel Xeon)."]}}